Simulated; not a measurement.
{"capacitor": "A film of polar (Pca2₁) HfO₂ (001), 8 cation planes thick, at the polar bulk's lattice, between Al(111) electrodes", "model": "It's a periodic stack at 0 K, which starts as one domain with abrupt, coherent interfaces, though the search may move their outermost anions. One slab of the electrode joins the film's top to the next image's bottom, which shorts the capacitor. The cell's area is 26.2 Å², each plane has 2 of the film's cations, and the electrodes are strained onto it. Unless a change is named, the film starts stoichiometric, with each face ending in half of a plane of O, one for each outermost cation. Polarisation is counted from the cubic fluorite's, with every O kept between its two planes of cations.", "method": "Plane-wave PAW DFT in VASP 6.6.1 at 520 eV, with 6 irreducible k-points, Gaussian smearing of 0.15 eV and no spin. For each face the learned potential PET-MAD proposed structures, from a basin-hopping search of the registry and the outermost atoms' places, at one orientation of the electrode. Where it found several low ones, they were ranked by three DFT steps each, in a film of 6 cation planes whose middle was held as in the bulk. The whole stack's atoms and its third cell vector were then relaxed in r²SCAN+rVV10, with PET-MAD proposing the steps. Every other method is a single point on that structure. A barrier is the distance from the Fermi level to the film's band edge, extrapolated to its outermost cations along the straight line of the electrostatic potential at its middle's atoms, whose slope is the field. In a polar (001) fluorite that line is fitted with a tail from each face, which falls to 31% a plane, so its field is the one that the middle would have without the faces' distortions. r²SCAN+rVV10's edges are those of a crystal that repeats the film's middle, on a Γ-centred mesh and without spin–orbit coupling. Each other method's edges are those, moved by its difference from r²SCAN+rVV10 in the bulk. r²SCAN+rVV10, PBEsol, LDA and RPBE, whose gaps are too small, are each self-consistent in the whole stack, as is TASK, whose gap is wider. The values with HSE06's edges keep r²SCAN+rVV10's potential and Fermi level in the stack. Here HSE06 is also self-consistent in the whole stack, electrode included, on a coarser mesh of 2 irreducible k-points. Its difference from r²SCAN+rVV10 on that mesh is added to r²SCAN+rVV10's values on the usual one. A hybrid isn't reliable in metals, so neither HSE06 value is a reference for the other. As a second code, Quantum ESPRESSO 7.5 repeats PBEsol on the same structure and k-points, with PseudoDojo's norm-conserving pseudopotentials at 84 Ry.", "known_errors": "These ideal interfaces miss our marks against measured ones, which are rough, oxidised and full of defects. Our 52 barriers with HSE06's edges are a mean of 0.6 eV (28%) off, counting three that we couldn't calculate as wholly wrong, and their changes between electrodes 0.47 eV (94%), with 71% of signs right. In GaN the Fermi level always came out too near the valence band, by up to 1.2 eV. In our own tests, HSE06 in the whole stack differed from its edges alone by a mean of 0.15 eV, and by up to 0.7 (25%). An electrode twice as thick moved two stacks' barriers by up to 0.07 eV (3%), and Quantum ESPRESSO matched VASP's PBEsol barriers to a mean of 0.01 eV (under 1%). Faces of nearly the same energy can have very different barriers, and the search can miss a lower one. Between HfO₂, Hf₀.₅Zr₀.₅O₂ and ZrO₂ on one electrode, beyond the usual shift between those films, 30% of the barriers differed by over 0.25 eV (14% of their mean), and the worst by 2.5 eV, which can reverse the change on switching. So such a difference may come from the face that was found, and not from the film or electrode.", "numerical_checks": "The relaxation took 6 DFT points, and left a largest force of 0.018 eV/Å. With the faces' tails fitted, r²SCAN+rVV10's voltage across the film, as the top's barrier less the bottom's, is 0.20 V, where a plain line gives 0.05. A single point with spin ended with no moment over 0.05 µB. A finer k-mesh moves PBEsol's barriers by up to 0.012 eV (0.3% of its gap), and the voltage across the film from 0.194 to 0.187 V (by 4%).", "doubts": ["The electrode is strained by up to 7.3%."], "the_film's_bulk": {"lattice": "stress-free", "atoms_in_its_cell": 12, "that_cell's_r²SCAN+rVV10_edges_A": [5.221, 5.012, 5.035], "angles_deg": [90.0, 90.0, 90.0], "gaps_eV": {"r²SCAN+rVV10": 4.95, "PBEsol": 4.36, "LDA": 4.28, "RPBE": 4.54, "TASK": 5.82, "HSE06": 6.12}, "the_polar_phase's_r²SCAN+rVV10_polarisation_across_the_film_uC_per_cm2": 54.8, "its_PBEsol_optical_permittivity": 5.0}, "the_electrodes": {"crystal": "fcc Al", "face": "Al(111)", "r²SCAN+rVV10_bulk_a_b_c_A": [3.984, 3.984, 3.984], "principal_strains_to_fit_the_film_percent": [2.7, -7.3], "atomic_planes": 5, "atoms_in_its_first_plane": {"Al": 4}}, "outcome_polarised_upwards": "It stays polar, with 103% of the bulk's polarisation across its middle.", "barriers_at_the_bottom_and_top_eV": {"HSE06's edges on r²SCAN+rVV10's line-up": {"for_electrons": [2.15, 2.35], "for_holes": [3.97, 3.77]}, "r²SCAN+rVV10": {"for_electrons": [1.73, 1.93], "for_holes": [3.23, 3.03]}, "PBEsol": {"for_electrons": [1.47, 1.67], "for_holes": [2.9, 2.7]}, "LDA": {"for_electrons": [1.36, 1.58], "for_holes": [2.92, 2.71]}, "RPBE": {"for_electrons": [1.61, 1.79], "for_holes": [2.94, 2.76]}, "TASK": {"for_electrons": [2.13, 2.41], "for_holes": [3.7, 3.41]}, "HSE06 in the whole stack": {"for_electrons": [2.04, 2.26], "for_holes": [4.09, 3.86]}, "PBEsol in Quantum ESPRESSO": {"for_electrons": [1.5, 1.69], "for_holes": [2.9, 2.71]}}, "upward_field_in_the_film_MV_per_cm": {"r²SCAN+rVV10": 1.1, "PBEsol": 1.1, "LDA": 1.2, "RPBE": 1.1, "TASK": 1.6, "HSE06 in the whole stack": 1.3, "PBEsol in Quantum ESPRESSO": 1.0}, "barriers_on_the_coarser_mesh_eV": {"r²SCAN+rVV10": {"for_electrons": [1.81, 1.93], "for_holes": [3.14, 3.02]}, "HSE06": {"for_electrons": [2.12, 2.27], "for_holes": [4.0, 3.86]}}, "run_times": ["search for an interface's structure with the learned potential PET-MAD, 2 runs (44 atoms): 224 to 246 s each on 32 vCPUs (AMD EPYC).", "first relaxation of a capacitor with the learned potential PET-MAD, 7 runs (56 to 68 atoms): 12 to 26 s each on 8 vCPUs (AMD EPYC, Intel Xeon).", "PBEsol single points of a capacitor, and of a crystal that repeats its film's middle, in Quantum ESPRESSO (68 atoms): 958 s on 32 vCPUs (AMD EPYC)."]}